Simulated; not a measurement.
{"material": "R-3m KSmS₂(0001) on I-42m Ag₂BaGeS₄(100)", "family": "junctions of semiconductors and insulators", "design": {"substrate": "Ag2BaGeS4", "film": "KSmS2", "fit": 1}, "method": "One abrupt interface between two stoichiometric slabs in vacuum, at 0 K, with the film strained to the substrate. Indices are on the axes of each space group's standard setting. Each crystal was relaxed beforehand in r²SCAN+rVV10 in VASP. The learned potential PET-MAD ranked its faces and endings, and with D3 chose the arrangement, and but for magnetic metals and some other magnets set the film's thinning and inner displacements and each slab's far face, which DFT holds as they are. r²SCAN+rVV10 in our DFT code (PAW, 480 eV, dipole correction) relaxed up to 6 Å on each side of the interface, and the same atoms of each slab alone, for up to three pairs of endings. The values are those of the pair with the highest work of separation less the cost of its two cuts, which is the potential's less what the bare slabs gain in DFT. Band edges are those of the unstrained bulk crystals in HSE06, plus any spin–orbit shift from r²SCAN in VASP, lined up by the atoms' potentials in each slab's middle, and followed to the interface along any field there.", "check_against_measurements": {"summary": "The valence offsets were compared with published measurements on 103 pairs, whatever face was measured, and the conduction offsets on 40, many of them derived from measured gaps. They were 0.91 and 0.93 eV off (root mean square). Half of the valence offsets were within 0.38 eV, but 19 missed by over 1 eV, and the worst by 3.9 eV. Sorted afterwards, those with a face that is said to be made neutral by a partly filled plane, or with a warning of a field, did no better than predicting no change, and those with a gap of over 6 eV were about 1.2 eV off. The work and the dipole are unchecked. About a fifth of the library was added after this comparison: most of its magnets, ordered alloys and semimetals, every crystal of over 24 atoms, and those with Pr, Nd or a noble gas.", "properties": {"valence offset": {"bar": "missed, with a mean error in a change of 0.92 eV, against a bar of 0.35 and 1.76 for predicting no change", "least_change_taken_as_resolved": "0.95 eV"}, "conduction offset": {"bar": "missed, with a mean error in a change of 0.70 eV, against a bar of 0.35 and 1.42 for predicting no change", "least_change_taken_as_resolved": "0.95 eV"}}}, "known_limit": "Where our DFT code holds a lanthanide's 4f shell in the core, it uses pslibrary's PAW files with an added f projector. That projector was set by agreement with VASP, so a repeat in VASP isn't wholly independent. Our DFT code often warns that a k-mesh, which is shifted off Γ, lacks the crystal's symmetry. For 107 bulk crystals with that warning, the HSE06 gaps were within 0.1 eV of VASP's. Its effect on the slabs is untested.", "warnings": ["The 4f electrons of Sm are held in the core, as for a trivalent atom, by pslibrary's PAW files with an added f projector that was set by agreement with VASP.", "Nothing tests how far the two crystals would react in time, or whether this interface could be grown. Other faces, endings or oxygen contents can give very different values."], "caution": "Some of these results are doubtful; see the notes after them.", "substrate": {"formula": "Ag2BaGeS4", "space_group": "I-42m", "lattice_lengths_A": [6.813, 6.813, 8.001], "face": "(100)", "cells_in_the_ending": 1, "outer_planes_before_relaxing": "S₂, Ag₂BaGe at 1.3 Å, S₂ at 2.6 Å", "on_the_relaxed_bare_face": "each element's outermost atom lies at a depth of 0.0 Å for S, 1.2 Å for Ge, 1.4 Å for Ag and 1.4 Å for Ba", "hse06_gap_eV": 1.63, "r2scan_rvv10_gap_without_spin_orbit_coupling_eV": 0.98, "spin_orbit_coupling_included": true, "bare_ionisation_energy_eV": 5.48, "bare_electron_affinity_eV": 3.85}, "film": {"formula": "KSmS2", "space_group": "R-3m", "lattice_lengths_A": [4.114, 4.114, 21.859], "face": "(0001)", "cells_in_the_ending": 2, "outer_planes_before_relaxing": "K, S₂ at 2.1 Å", "on_the_relaxed_bare_face": "each element's outermost atom lies at a depth of 0.0 Å for K, 1.8 Å for S and 3.4 Å for Sm", "note": "The lattice lengths are the unstrained crystal's, and the bare levels the strained film's.", "hse06_gap_eV": 3.09, "r2scan_rvv10_gap_without_spin_orbit_coupling_eV": 2.55, "spin_orbit_coupling_included": true, "bare_ionisation_energy_eV": 2.19, "bare_electron_affinity_eV": -0.9}, "fit": "4 cells of KSmS₂(0001) on 1 of Ag₂BaGeS₄(100), with [10-10] along [010], in 54.5 Å² and 104 atoms; the film is strained by −2.8% and −4.4% in the plane and +2.2% along its normal", "values": {"valence_offset_eV": 1.34, "conduction_offset_eV": 2.8, "work_of_separation_J_per_m2": 0.23, "shortest_distance_across_A": 3.29, "interface_dipole_eV": -1.95, "alignment": "staggered (type II), with the lower conduction edge in Ag₂BaGeS₄ and the higher valence edge in KSmS₂"}, "standard_errors": {"valence_offset_eV": 0.2, "conduction_offset_eV": 0.2, "interface_dipole_eV": 0.2}, "definitions": {"valence_offset_eV": "The film's valence edge less the substrate's.", "conduction_offset_eV": "The film's conduction edge less the substrate's.", "work_of_separation_J_per_m2": "The energy to part the interface into two relaxed slabs, with the film still strained.", "shortest_distance_across_A": "The shortest distance between an atom of the substrate and one of the film.", "interface_dipole_eV": "How far joining raises the film's levels against the substrate's, from where a common vacuum level puts them.", "standard_errors": "Rough allowances for tied endings, a field in a slab, charge in r²SCAN's bands or a semimetal's gap on the k-mesh. They aren't statistical, and leave out the method's own error."}, "search": ["the learned potential PET-MAD, with D3's dispersion, relaxed 32 placings, and has a work of separation of 0.41 J/m² for this one", "Ag₂BaGeS₄ ends, before relaxing and in one cell of its face, in S₂, Ag₂BaGe at 1.3 Å, S₂ at 2.6 Å", "KSmS₂(0001) is made neutral by a partly filled outer plane, and ends, before relaxing and in 2 cells of its face, in K, S₂ at 2.1 Å", "the potential has no spin, and was given Y in place of Sm"], "other_endings": [], "bonding": "shortest distance across 3.29 Å (K–S, the film's atom first); contacts within 1.17 times their covalent radii and 0.7 Å of both atoms' shortest: K–S 5.5 per nm² at 3.29–3.41 Å, K–Ag 1.8 per nm² at 3.67 Å", "structure": {"cell_A": [[6.813, 0.0, 0.0], [0.0, 8.001, 0.0], [0.0, 0.0, 60.48]], "symbols": "S S Ag Ag Ba Ge S S S S Ag Ag Ba Ge S S S S Ag Ag Ba Ge S S S S Ag Ag Ba Ge S S S S Ag Ag Ba Ge S S S S Ag Ag Ba Ge S S S S Ag Ag Ba Ge S S K S S Sm Sm S S K K S S Sm Sm S S K K S S Sm Sm S S K K S S Sm Sm S S K K S S Sm Sm S S K K S S Sm Sm S S K", "substrate_atoms": 56, "positions_from_the_learned_potential_A": [[5.57, 5.39, 6.77], [1.23, 2.61, 6.77], [3.25, 2.58, 8.17], [3.55, 5.42, 8.17], [0.0, 8.0, 8.21], [6.81, 4.0, 7.96], [5.45, 2.77, 9.3], [1.36, 5.23, 9.3], [2.09, 1.25, 10.27], [4.72, 6.75, 10.27], [0.04, 6.13, 11.5], [6.77, 1.87, 11.5], [3.41, 4.0, 11.59], [3.41, 0.0, 11.55], [2.11, 6.75, 12.84], [4.7, 1.25, 12.84], [5.52, 5.25, 13.66], [1.29, 2.75, 13.66], [3.41, 2.0, 14.96], [3.41, 6.0, 14.96], [0.0, 0.0, 14.96], [0.0, 4.0, 14.96], [5.52, 2.75, 16.25], [1.29, 5.25, 16.25], [2.11, 1.25, 17.07], [4.7, 6.75, 17.07], [0.0, 6.0, 18.36], [0.0, 2.0, 18.36], [3.41, 4.0, 18.36], [3.41, 0.0, 18.36], [2.11, 6.75, 19.66], [4.7, 1.25, 19.66], [5.52, 5.25, 20.48], [1.29, 2.75, 20.48], [3.41, 2.0, 21.77], [3.41, 6.0, 21.77], [0.0, 0.0, 21.77], [0.0, 4.0, 21.77], [5.52, 2.75, 23.06], [1.29, 5.25, 23.06], [2.11, 1.25, 23.88], [4.7, 6.75, 23.88], [6.79, 6.09, 25.19], [0.03, 1.93, 25.2], [3.41, 4.0, 25.07], [3.4, 7.99, 25.16], [2.09, 6.75, 26.46], [4.72, 1.24, 26.44], [5.45, 5.23, 27.48], [1.36, 2.78, 27.47], [3.62, 2.54, 28.48], [3.22, 5.43, 28.53], [6.8, 0.0, 28.44], [6.8, 3.99, 28.8], [5.56, 2.59, 30.0], [1.24, 5.4, 29.99], [2.89, 3.17, 53.71], [1.75, 1.17, 51.84], [5.16, 3.17, 51.82], [0.61, 3.17, 50.34], [4.05, 1.17, 50.31], [6.32, 5.17, 48.81], [2.89, 3.17, 48.81], [1.78, 1.17, 46.67], [5.19, 3.17, 46.67], [0.64, 3.17, 44.51], [4.05, 1.17, 44.51], [6.32, 1.17, 42.94], [2.92, 3.17, 42.94], [5.19, 3.17, 41.37], [1.78, 5.17, 41.37], [0.64, 3.17, 39.22], [4.05, 1.17, 39.22], [6.32, 1.17, 37.13], [2.95, 3.17, 37.13], [5.23, 3.16, 35.55], [1.79, 1.17, 35.6], [4.07, 5.17, 34.11], [0.69, 3.17, 34.14], [2.94, 3.24, 32.07], [2.89, 7.17, 53.71], [1.75, 5.17, 51.84], [5.16, 7.17, 51.82], [0.61, 7.17, 50.34], [4.05, 5.17, 50.31], [6.32, 1.17, 48.81], [2.89, 7.17, 48.81], [1.78, 5.17, 46.67], [5.19, 7.17, 46.67], [0.64, 7.17, 44.51], [4.05, 5.17, 44.51], [6.32, 5.17, 42.94], [2.92, 7.17, 42.94], [5.19, 7.17, 41.37], [1.78, 1.17, 41.37], [0.64, 7.17, 39.22], [4.05, 5.17, 39.22], [6.32, 5.17, 37.13], [2.94, 7.17, 37.13], [5.22, 7.17, 35.56], [1.78, 5.17, 35.61], [4.07, 1.17, 34.09], [0.68, 7.18, 34.13], [2.94, 7.12, 32.16]], "relaxed_positions_A": [[5.57, 5.39, 6.77], [1.23, 2.61, 6.77], [3.25, 2.58, 8.17], [3.55, 5.42, 8.17], [0.0, 8.0, 8.21], [6.81, 4.0, 7.96], [5.45, 2.77, 9.3], [1.36, 5.23, 9.3], [2.09, 1.25, 10.27], [4.72, 6.75, 10.27], [0.04, 6.13, 11.5], [6.77, 1.87, 11.5], [3.41, 4.0, 11.59], [3.41, 0.0, 11.55], [2.11, 6.75, 12.84], [4.7, 1.25, 12.84], [5.52, 5.25, 13.66], [1.29, 2.75, 13.66], [3.41, 2.0, 14.96], [3.41, 6.0, 14.96], [0.0, 0.0, 14.96], [0.0, 4.0, 14.96], [5.52, 2.75, 16.25], [1.29, 5.25, 16.25], [2.11, 1.25, 17.07], [4.7, 6.75, 17.07], [0.0, 6.0, 18.36], [0.0, 2.0, 18.36], [3.41, 4.0, 18.36], [3.41, 0.0, 18.36], [2.11, 6.75, 19.66], [4.7, 1.25, 19.66], [5.52, 5.25, 20.48], [1.29, 2.75, 20.48], [3.41, 2.0, 21.77], [3.41, 6.0, 21.77], [0.0, 0.0, 21.77], [0.0, 4.0, 21.77], [5.52, 2.75, 23.06], [1.29, 5.25, 23.06], [2.11, 1.25, 23.88], [4.7, 6.75, 23.88], [6.78, 6.2, 25.21], [0.03, 1.81, 25.22], [3.4, 4.0, 25.13], [3.4, 8.0, 25.18], [2.09, 6.75, 26.46], [4.72, 1.25, 26.45], [5.46, 5.24, 27.46], [1.35, 2.72, 27.47], [3.58, 2.51, 28.53], [3.25, 5.41, 28.54], [6.78, -0.02, 28.59], [6.79, 3.97, 28.79], [5.55, 2.59, 30.0], [1.26, 5.36, 29.97], [2.89, 3.19, 53.8], [1.75, 1.19, 51.93], [5.16, 3.19, 51.91], [0.61, 3.19, 50.43], [4.05, 1.19, 50.4], [6.32, 5.19, 48.9], [2.89, 3.19, 48.9], [1.78, 1.19, 46.76], [5.19, 3.19, 46.76], [0.64, 3.19, 44.6], [4.05, 1.19, 44.6], [6.32, 1.19, 43.03], [2.92, 3.19, 43.03], [5.19, 3.19, 41.46], [1.78, 5.19, 41.46], [0.64, 3.19, 39.31], [4.05, 1.19, 39.31], [6.33, 1.19, 37.15], [2.95, 3.19, 37.16], [5.23, 3.19, 35.55], [1.8, 1.19, 35.57], [4.1, 5.19, 34.01], [0.69, 3.19, 34.02], [2.94, 3.26, 32.07], [2.89, 7.19, 53.8], [1.75, 5.19, 51.93], [5.16, 7.19, 51.91], [0.61, 7.19, 50.43], [4.05, 5.19, 50.4], [6.32, 1.19, 48.9], [2.89, 7.19, 48.9], [1.78, 5.19, 46.76], [5.19, 7.19, 46.76], [0.64, 7.19, 44.6], [4.05, 5.19, 44.6], [6.32, 5.19, 43.03], [2.92, 7.19, 43.03], [5.19, 7.19, 41.46], [1.78, 1.19, 41.46], [0.64, 7.19, 39.31], [4.05, 5.19, 39.31], [6.32, 5.19, 37.15], [2.94, 7.19, 37.15], [5.23, 7.2, 35.56], [1.79, 5.19, 35.58], [4.09, 1.2, 33.97], [0.68, 7.19, 34.0], [2.98, 7.16, 32.13]], "largest_force_eV_per_A": 0.023}, "notes_on_the_results": {"warnings": ["In the slab of KSmS₂, the elements' potentials have shifted from the bulk's by amounts that differ by 0.37 eV, and their mean places its edges.", "KSmS₂'s bare levels, and so the dipole, are those of its partly filled plane, and may be far from a real surface's. So may the line-up, where the crystals hardly bond.", "In r²SCAN's narrower gaps the two crystals' bands overlap, so charge that passes between them may make the offsets too small."]}, "run_times": ["structure search with the learned potential PET-MAD and D3 (104 atoms): 162 s on 16 vCPUs (AMD EPYC).", "r²SCAN+rVV10 potentials and edges of a bulk crystal in our DFT code, 2 runs (4 to 8 atoms): 5 s each on 16 vCPUs (AMD EPYC).", "HSE06 band edges of a bulk crystal in our DFT code (8 atoms): 12 s on 16 vCPUs (AMD EPYC).", "HSE06 band edges of a bulk crystal in our DFT code (4 atoms): 26 s on 16 vCPUs (Intel Xeon).", "r²SCAN+rVV10 relaxation of a slab in our DFT code, 3 runs (48 to 104 atoms): 29 to 768 s each on 16 vCPUs (AMD EPYC).", "r²SCAN+rVV10 single point of a slab in our DFT code, 3 runs (48 to 104 atoms): 37 to 340 s each on 16 vCPUs (AMD EPYC, Intel Xeon)."]}